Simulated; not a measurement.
{"property": "segregation of a dopant, solute or vacancy to a planar fault", "host": "RuAl", "host_structure": "B2", "fault": "antiphase boundary on (1 1 2), with a shift of 1/2[1 1 -1]", "guest": "Ta on a site of Al", "series": ["Guests on sites of Al at the antiphase boundary on (1 1 2), with a shift of 1/2[1 1 -1] in B2 RuAl"], "definition": "A segregation energy is that of the cell with the guest at a site, less that with it at the reference, 11.6 Å from the fault's middle. A negative one means that the fault binds the guest. As the clean fault relaxed, its two sides moved 0.5 Å sideways from the ideal structure's.", "method": "r²SCAN in our DFT code, with plane waves and PAW, in a fixed periodic cell of 160 sites, in which the faults lie 24 Å apart and the guest 8.4 Å from its images. The learned potential PET-MAD, which knows no charge, relaxed 15 starts, with the guest or its neighbours pushed off each site. r²SCAN relaxed every atom, from each ideal site, keeping each start's symmetry. The plane waves faded out smoothly about a cutoff of 450 eV, with Gaussian smearing of 0.2 eV, and energies are taken to zero width. It was relaxed on 3×3×1 k-points, and its energy is on 9×7×2. Our DFT code's search for lower electronic states ran on each final structure, on the coarser mesh, and included magnetic ones. PBEsol and RPBE repeated the main sites as single points on r²SCAN's structures, at 360 and 360 eV. The structures were scaled by 0.998 for PBEsol and 1.013 for RPBE, which brings the pure host to that functional's own volume. As one of a random few per cent, r²SCAN's single points were repeated in VASP 6.6.1, at 520 eV and from our DFT code's moments, on the coarser mesh and with our DFT code's change to the finer one added. There is no spin–orbit coupling, and no vibration or temperature. Neighbours are listed out to 3.15 Å, or to 1.22 times the nearest one's distance if that is more.", "known_errors": "These segregation energies haven't been checked against measurements. Wider or longer cells, or denser k-meshes, moved the energies of ten substitutional solutes in nonmagnetic elemental metals by 0.005 eV (5%) on average, and at most by 0.02. Larger cells weren't tried in compounds. A search with three times the starts and no symmetry changed one of 13 cases drawn at random, none of them an interstitial, by over 0.01 eV. That was Ni in TiN, by 0.06, which can leave its site in several directions. A metal's expansion is an estimate, corrected by the finer mesh's stress and a guessed stiffness, and can differ by 0.05 Å from its relaxed structure's.", "doubts": ["Some of these results are doubtful; see the notes after them."], "segregation_energy_on_the_site_nearest_the_fault's_middle_eV": {"r2SCAN": 0.502, "PBEsol": 0.457, "RPBE": 0.5, "r2SCAN in VASP": 0.494}, "agreement": "The methods agree on the sign. They span 0.045, or 9% of their mean size.", "lowest_site_near_the_fault": {"height_ang": -3.09, "segregation_energy_eV": {"r2SCAN": 0.261, "PBEsol": 0.237, "RPBE": 0.223, "r2SCAN in VASP": 0.259}}, "sites": [{"height_ang": -0.69, "segregation_energy_eV": {"r2SCAN": 0.502, "PBEsol": 0.457, "RPBE": 0.5, "r2SCAN in VASP": 0.494}, "r2SCAN": {"without_the_guest": {"neighbours_ang": "1 Ru at 2.486, 2 Ru at 2.511, 1 Ru at 2.580, 1 Ru at 2.591, 2 Al at 2.611, 1 Ru at 2.814, 3 Al at 2.938, 1 Al at 2.968", "bader_charge_e": 1.97}, "neighbours_ang": "2 Ru at 2.542, 1 Ru at 2.564, 1 Ru at 2.574, 1 Ru at 2.613, 2 Al at 2.710, 1 Al at 2.898, 1 Ru at 2.951, 1 Al at 2.984, 2 Al at 3.005, 2 Ru at 3.147", "move_off_the_site_ang": 0.15, "bader_charge_e": 1.0, "segregation_on_the_coarser_mesh_eV": 0.507}}, {"height_ang": -1.89, "segregation_energy_eV": {"r2SCAN": 0.519, "PBEsol": 0.474, "RPBE": 0.487, "r2SCAN in VASP": 0.514}, "r2SCAN": {"without_the_guest": {"neighbours_ang": "2 Ru at 2.516, 1 Ru at 2.557, 1 Ru at 2.589, 1 Ru at 2.594, 2 Ru at 2.650, 1 Al at 2.876, 1 Ru at 2.903, 2 Al at 2.937, 1 Al at 2.968, 2 Al at 3.023", "bader_charge_e": 2.05}, "neighbours_ang": "2 Ru at 2.553, 1 Ru at 2.570, 1 Ru at 2.592, 1 Ru at 2.628, 2 Ru at 2.660, 1 Al at 2.929, 3 Al at 2.958, 1 Ru at 2.968, 2 Al at 3.038", "move_off_the_site_ang": 0.03, "bader_charge_e": 1.32, "segregation_on_the_coarser_mesh_eV": 0.509}}, {"height_ang": -3.09, "segregation_energy_eV": {"r2SCAN": 0.261, "PBEsol": 0.237, "RPBE": 0.223, "r2SCAN in VASP": 0.259}, "r2SCAN": {"without_the_guest": {"neighbours_ang": "1 Ru at 2.551, 2 Ru at 2.568, 1 Ru at 2.580, 1 Ru at 2.589, 1 Ru at 2.643, 2 Ru at 2.648, 1 Al at 2.940, 1 Al at 2.945, 2 Al at 2.952, 2 Al at 3.023", "bader_charge_e": 2.1}, "neighbours_ang": "1 Ru at 2.568, 2 Ru at 2.585, 2 Ru at 2.615, 2 Ru at 2.692, 1 Ru at 2.706, 1 Al at 2.947, 2 Al at 2.973, 1 Al at 2.993, 2 Al at 3.035", "move_off_the_site_ang": 0.03, "bader_charge_e": 1.41, "segregation_on_the_coarser_mesh_eV": 0.224}}, {"height_ang": -10.35, "segregation_energy_eV": {"r2SCAN": 0.0}, "r2SCAN": {"without_the_guest": {"neighbours_ang": "8 Ru at 2.583, 3 Al at 2.982, 3 Al at 2.985", "bader_charge_e": 2.12}, "neighbours_ang": "2 Ru at 2.617, 4 Ru at 2.623, 2 Ru at 2.628, 6 Al at 2.995", "move_off_the_site_ang": 0.0, "bader_charge_e": 1.43, "segregation_on_the_coarser_mesh_eV": -0.011}}, {"height_ang": -11.57, "role": "the reference", "stands_at_eV": 0.0, "r2SCAN": {"without_the_guest": {"neighbours_ang": "8 Ru at 2.583, 5 Al at 2.982, 1 Al at 2.985", "bader_charge_e": 2.12}, "neighbours_ang": "2 Ru at 2.616, 4 Ru at 2.622, 2 Ru at 2.629, 6 Al at 2.995", "move_off_the_site_ang": 0.0, "bader_charge_e": 1.43}}], "relaxation_volume_at_the_reference_from_the_cell's_pressure_r2SCAN_ang3": 5.3, "clean_fault_r2SCAN": {"energy_mJ_per_m2": 942, "expansion_along_the_normal_ang": 0.1, "volume_for_each_site_ang3": 13.33}, "perfect_crystal_r2SCAN": {"space_group": "Pm-3m (221)", "unstrained_cell_to_which_the_indices_refer": {"a_ang": 2.983, "b_ang": 2.983, "c_ang": 2.983, "alpha": 90.0, "beta": 90.0, "gamma": 90.0}, "bulk_modulus_at_fixed_shape_and_sites_GPa": 220}, "structures_r2SCAN": {"about": "The atoms are those nearest the guest, in Å from it, with z along the fault's normal.", "cell_ang": [[8.438, 0.0, 0.0], [0.0, 10.334, 0.0], [0.0, -1.344, 24.459]], "at_a_height_of_-0.69_ang": ["Ta 0.000 0.000 0.000", "Ru 2.118 -0.864 -1.110", "Ru -2.118 -0.864 -1.110", "Ru 0.000 0.929 -2.390", "Ru 0.000 -2.574 0.029", "Ru 0.000 2.612 0.074", "Al 2.139 0.661 1.528", "Al -2.139 0.661 1.528", "Al 0.000 -1.064 2.696", "Ru 0.000 1.532 2.522", "Al 0.000 -1.659 -2.480", "Al 2.114 1.743 -1.235", "Al -2.114 1.743 -1.235", "Ru 2.102 -1.922 1.341", "Ru -2.102 -1.922 1.341", "Ru 2.113 3.210 1.378", "Ru -2.113 3.210 1.378", "Al 2.120 0.088 -3.632", "Al -2.120 0.088 -3.632", "Al 4.219 0.051 -0.017", "Al 2.124 -3.442 -1.265", "Al -2.124 -3.442 -1.265", "Al 0.000 3.532 -2.437", "Ru 2.114 -0.259 3.828", "Ru -2.114 -0.259 3.828", "Ru 0.000 -3.633 2.472"], "at_the_reference": ["Ta 0.000 0.000 0.000", "Ru 0.000 2.616 0.001", "Ru 0.000 -2.616 0.000", "Ru -2.138 0.877 1.240", "Ru -2.138 -0.875 -1.241", "Ru 2.138 0.877 1.240", "Ru 2.138 -0.875 -1.241", "Ru 0.000 -0.874 2.480", "Ru 0.000 0.875 -2.479", "Al -2.119 -1.725 1.223", "Al 2.119 -1.725 1.223", "Al 0.000 -1.727 -2.447", "Al 0.000 1.727 2.448", "Al -2.119 1.727 -1.225", "Al 2.119 1.727 -1.225", "Al 4.219 -0.002 -0.001", "Al 0.000 3.456 -2.446", "Al 0.000 -3.456 2.448", "Al -2.118 -3.457 -1.225", "Al 2.118 -3.457 -1.225", "Al -2.118 3.460 1.221", "Al 2.118 3.460 1.221", "Al -2.119 0.006 3.671", "Al 2.119 0.006 3.671", "Al -2.118 0.000 -3.674", "Al 2.118 0.000 -3.674"]}, "notes_on_the_results": {"doubts": ["The guest made whole atomic planes slide, by up to 0.22 Å, which a lone guest couldn't do, so its energy there may be too low."]}, "run_times": ["r²SCAN relaxation of the perfect crystal, in our DFT code (2 atoms): 15 s on 8 vCPUs (AMD EPYC).", "a search of a boundary's structures on the learned potential PET-MAD (40 atoms): 31 s on 16 vCPUs (Intel Xeon).", "r²SCAN relaxation of a fault, with single points of it and of the perfect crystal, in our DFT code (40 atoms): 887 s on 16 vCPUs (AMD EPYC).", "a search of a guest's sites and forms on the learned potential PET-MAD (160 atoms): 62 s on 16 vCPUs (AMD EPYC).", "r²SCAN runs of the wide cell without a guest, in our DFT code, 2 runs (160 atoms): 208 to 278 s each on 16 vCPUs (AMD EPYC).", "r²SCAN relaxation and single point of a guest at one site, in our DFT code, 5 runs (160 atoms): 1,638 to 2,556 s each on 16 vCPUs (AMD EPYC 9755, Intel Xeon 6975P-C).", "PBEsol search for the perfect crystal's volume, in our DFT code (2 atoms): 6 s on 8 vCPUs (AMD EPYC).", "PBEsol single points on r²SCAN's structures, in our DFT code, 4 runs (160 atoms): 439 to 1,110 s each on 16 vCPUs (AMD EPYC, Intel Xeon).", "RPBE search for the perfect crystal's volume, in our DFT code (2 atoms): 9 s on 8 vCPUs (AMD EPYC).", "RPBE single points on r²SCAN's structures, in our DFT code, 4 runs (160 atoms): 541 to 1,358 s each on 16 vCPUs (Intel Xeon)."]}